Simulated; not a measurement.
{"formula": "Mg3Zn3In8", "space_group": "Immm", "property": "plasma frequency and Fermi velocity", "method": {"name": "r²SCAN", "program": "The DFT code and BoltzTraP2 26.3.1", "known_error": "In our tests on 28 metals, its plasma frequencies missed the measured ones by 13% in the median and were mostly too high, most of all in the magnets Fe and FeSn, at 1.7 and 2.6 times the measured."}, "notes": ["BoltzTraP2 interpolated the bands from 5541 irreducible k-points. The sums over the Fermi surface are at 300 K, without spin–orbit coupling. The plasma frequency is Drude's, unscreened. All electrons are taken to have one mean free path λ, which isn't calculated. Correlations that make electrons heavier are left out."], "caution": "The crystal's structure or ground state is in some doubt; see the notes after the results.", "structure": {"cell": {"a": 4.288, "b": 12.154, "c": 12.227}, "sites": [["Mg", "2a", 0, 0, 0], ["Mg", "4i", 0, 0, 0.2858], ["Zn", "2d", 0.5, 0, 0.5], ["Zn", "4h", 0, 0.1192, 0.5], ["In", "8l", 0, 0.3078, 0.1383], ["In", "8l", 0, 0.3702, 0.3735]], "relaxed_in": "r²SCAN", "starting_structure": "a guess, made by putting other elements into a known structure and scaling its cell"}, "values": {"plasma_frequency_eV": 7.06, "rms_fermi_velocity_1e5_m_per_s": 10.9, "resistivity_times_mean_free_path_1e-16_ohm_m2": 11.3, "lowest_plasma_frequency_eV": 6.28, "highest_plasma_frequency_eV": 7.51, "resistivity_times_mean_free_path_along_best_axis_1e-16_ohm_m2": 10.2, "resistivity_times_mean_free_path_along_worst_axis_1e-16_ohm_m2": 13.7}, "ground_state": {"method": "r²SCAN", "program": "dft", "energy_above_hull_meV_per_atom": 78, "magnetic_order": "none"}, "notes_on_the_results": {"notes": ["The plasma frequency is 7.51 eV along b, 7.31 along a and 6.28 along c, with a root mean square of 7.06. On their own k-mesh, these sums have 0.36 states per eV and atom at the Fermi level.", "The resistivity times λ is 10.2 × 10⁻¹⁶ Ω m² along b, 10.7 along a and 13.7 along c, with a harmonic mean of 11.3.", "The remaining notes are on the crystal's structure and ground state.", "The crystal's relaxation moved far from the starting structure."]}, "run_times": {"this_property": ["r²SCAN single point with band energies, 14 runs (14 atoms, 160 k-points): from 11 s (bands at 60 k-points) to 1.7 min (bands at 1,847 k-points) on 16 vCPUs (AMD EPYC), summing to 11 min.", "BoltzTraP2, band interpolation and Boltzmann transport, 5 runs (14 atoms): from 11 s (9 bands, 60 irreducible k-points) to 52 s (10 bands, 2,106 irreducible k-points) on 4 vCPUs (AMD EPYC), summing to 2.0 min.", "BoltzTraP2, band interpolation and Boltzmann transport (14 atoms, 10 bands, 5,541 irreducible k-points): 3.4 min on 32 vCPUs (AMD EPYC).", "Together these used 4.8 vCPU-hours."]}}